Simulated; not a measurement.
{"property": "nucleation of a metal on a surface: a small cluster, flat against heaped", "metal": "Cu", "atoms": 4, "substrate": "bare GaAs(110)", "series": ["Cu clusters on bare GaAs(110), by the number of atoms", "Clusters of 4 atoms on bare GaAs(110), by the metal", "Clusters of 4 Cu atoms, by the substrate"], "slab": "The slab was cut from the bulk crystal, with 5 atomic layers and a bare, relaxed back. The lowest 2 are held. Its cell has 60 atoms.", "method": "Plane-wave PAW DFT, with a dipole correction, a 2×2 k-mesh shifted off Γ and 0.03 eV of Gaussian smearing, from which the energies are extrapolated to none. r²SCAN+rVV10 (cutoff 450 eV) chose the structures. PBEsol (420 eV) and rev-vdW-DF2 (420 eV) relaxed those again wherever they give a value, with no wider search. All are on r²SCAN+rVV10's lattice. HSE06+D3(BJ) (420 eV) gives single points on r²SCAN+rVV10's structures. In the DFT code each final energy had a search for lower electronic states with collinear spins, which doesn't try every magnetic order. There is no spin–orbit, zero-point or thermal term, and no vibrations were calculated. The free atom is in each method's lowest state, which needn't be the real atom's.", "search": "The learned potentials PET-MAD-S v1.6.0 and PET-OMat-S v1.0.0 (with D3) and a third one relaxed 490 random, grown and altered starts, and any that split or came within 4.3 Å of its periodic image was dropped. r²SCAN+rVV10 at 450 eV on a 1×1 k-mesh shifted off Γ began to relax 22 of their low structures, and went on with 7, of which 3 had the full settings. A potential also chose some of the relaxations' steps, but every structure here ends on DFT's own forces (at most 0.06 eV/Å, or 0.08 in the other relaxed methods).", "definitions": "A cluster is heaped if an atom sits on top of others, or stands over 1.2 Å above one and clearly further from the slab, so an upright one counts. Any other is called flat, and can be tilted, puckered or even three-dimensional. Either may be a saddle. One under which a bond of the slab has parted counts apart, as reacted. Reactions, alloying and defects weren't searched for. But for their difference, the energies are of the lower of flat and heaped, and a positive binding is a gain.", "known_errors": "This method missed our own marks against measurements. In r²SCAN+rVV10, dimers' binding on metals had a median error of 47% (0.09 eV; always guessing the measured median gives 34%), too strong in 6 of 14, with the right sign in 10 of 11 changes over 0.1 eV. Lone atoms' binding, nearly all on metals, had a median error of 26% (0.53 eV; always guessing the measured median gives 15%), too strong in 21 of 26, with the right sign in 48 of 62 changes over 0.1 eV. Whether the flat cluster of six is the lower gave the observed wetting in 50 of 59 pairs, and wrongly said 'wets' in 9 and 'does not wet' in 0, while guessing that metals alone are wetted gets 50. No nitride, silica or passivated face was among these. A search of twice the effort from another seed, on 25 random pairs of this sort, ended over 0.1 eV lower for 8 of 129 structures and as much higher for 1 (by at most 1.2 eV, or 11% of that one's binding against free atoms). It found 6 forms that the first hadn't, and missed 3. With a denser mesh (and a metal one layer thicker) or a wider sheet, the binding per atom of 12 clusters of four against free atoms moved by at most 0.09 eV (2%). Heaped less flat moved by at most 0.11 eV (10% of its mean size), but for one case whose new search missed the lowest heap, by 2.0 eV.", "doubts": ["Some of these results are doubtful; see the notes after them."], "note": "Its flat form's atoms differ in height by 1.6 Å, so that form isn't a level layer. Its heaped form reaches 0.9 Å deeper than the flat one, into the surface or a hollow of it, and so isn't a mound on top.", "energies_eV": {"heaped less flat, for the whole cluster (positive if flat is lower)": {"r²SCAN+rVV10": -0.04, "PBEsol": -0.07, "rev-vdW-DF2": -0.06, "HSE06+D3(BJ)": -0.17}, "binding per atom, against lone adatoms": {"r²SCAN+rVV10": 0.68, "rev-vdW-DF2": 0.68, "HSE06+D3(BJ)": 0.72}, "binding of the last atom, against a lone adatom": {"r²SCAN+rVV10": 1.22, "rev-vdW-DF2": 1.13}, "energy per atom over the bulk metal": {"r²SCAN+rVV10": 0.98, "PBEsol": 0.86, "rev-vdW-DF2": 0.83}, "binding per atom, against free atoms": {"r²SCAN+rVV10": 3.15, "PBEsol": 3.22, "rev-vdW-DF2": 2.76, "HSE06+D3(BJ)": 2.83}, "binding against two clusters, of 2 and 2 atoms": {"r²SCAN+rVV10": 0.46, "PBEsol": 0.68, "rev-vdW-DF2": 0.43, "HSE06+D3(BJ)": 0.41}}, "agreement_on_the_sign": {"heaped less flat, for the whole cluster (positive if flat is lower)": "too close to tell, as a value is within 0.05 eV of zero", "binding per atom, against lone adatoms": "all 3 methods agree"}, "reacted_over_the_lowest_intact_in_r²SCAN+rVV10_eV": -0.08, "structures_in_r²SCAN+rVV10": {"surface_cell_ang": [[11.98, 0.0], [0.0, 11.3]], "flat": {"shape": "planar", "raised_atoms": 0, "distances_between_neighbours_ang": [2.41, 2.47, 2.63], "each_atom's_nearest_in_the_slab_ang": ["As 2.40, Ga 2.45, As 2.48, Ga 2.56, Ga 2.60, As 2.62", "Ga 2.38, As 2.43", "As 2.43, Ga 2.53, Ga 2.60", "Ga 2.38, As 2.41"], "heights_over_the_clean_slab's_highest_atom_but_H_ang": [-0.87, 0.65, 0.74, 0.72], "largest_move_of_a_slab_atom_but_H_ang": 0.91, "bader_charge_e": 0.39, "atoms'_Hirshfeld_moments_muB": [0.0, 0.0, 0.0, 0.0], "moment_of_the_cell_muB": 0.0, "highest_filled_and_lowest_empty_level_on_the_mesh_from_the_vacuum_eV": [-5.01, -3.79], "binding_within_the_cluster_lifted_off_and_frozen_eV": 4.9, "binding_of_that_frozen_cluster_to_the_slab_eV": 7.67, "distance_to_its_periodic_image_ang": 6.1, "atoms_from_its_middle_ang": ["Cu -2.92 1.04 -1.18", "Cu -1.43 -0.52 0.34", "Cu 0.99 -0.03 0.43", "Cu 3.36 -0.48 0.41"], "nearest_slab_atoms_ang": ["Ga -0.74 1.67 -0.28", "Ga 2.77 1.68 -0.39", "As -3.04 3.23 -0.21", "As 4.83 -2.26 -0.32", "As -2.97 -2.26 -0.37", "As 0.92 -2.34 -0.34", "As -1.02 0.37 -2.62", "Ga -5.17 2.19 -0.80", "Ga -3.01 -1.12 -2.63", "As -5.07 0.33 -2.51", "As 2.89 0.40 -2.56", "Ga 0.96 -1.11 -2.57", "Ga 4.85 -1.06 -2.53", "Ga -1.06 -3.58 -1.02"]}, "heaped": {"shape": "planar", "raised_atoms": 1, "distances_between_neighbours_ang": [2.42, 2.43, 3.01], "each_atom's_nearest_in_the_slab_ang": ["As 2.38, As 2.53, As 2.54, Ga 2.63, Ga 2.65, Ga 2.66", "As 2.50, Ga 2.59, Ga 2.59", "Ga 2.37, As 2.43", "Ga 2.37, As 2.43"], "heights_over_the_clean_slab's_highest_atom_but_H_ang": [-1.77, 0.67, 0.68, 0.68], "largest_move_of_a_slab_atom_but_H_ang": 0.81, "bader_charge_e": 0.49, "atoms'_Hirshfeld_moments_muB": [0.0, 0.0, 0.0, 0.0], "moment_of_the_cell_muB": 0.0, "highest_filled_and_lowest_empty_level_on_the_mesh_from_the_vacuum_eV": [-4.95, -3.81], "binding_within_the_cluster_lifted_off_and_frozen_eV": 4.01, "binding_of_that_frozen_cluster_to_the_slab_eV": 8.6, "distance_to_its_periodic_image_ang": 7.3, "atoms_from_its_middle_ang": ["Cu 0.01 1.65 -1.84", "Cu 0.00 -0.10 0.61", "Cu 2.33 -0.77 0.61", "Cu -2.33 -0.77 0.61"], "nearest_slab_atoms_ang": ["Ga 1.95 1.47 -0.05", "Ga -1.95 1.47 -0.05", "As 0.00 3.09 0.06", "As -3.90 -2.49 -0.08", "As 3.90 -2.49 -0.08", "As 0.00 -2.50 -0.12", "As 1.98 0.14 -2.33", "As -1.98 0.14 -2.33", "Ga 0.00 4.27 -2.12", "As 0.00 2.93 -4.27", "Ga 0.00 -1.34 -2.38", "Ga 2.03 1.52 -4.32", "Ga -2.03 1.52 -4.32", "Ga 1.98 -3.78 -0.76", "Ga -1.98 -3.78 -0.76", "Ga -3.98 -1.30 -2.29", "Ga 3.98 -1.30 -2.29"]}, "reacted": {"shape": "planar", "distances_between_neighbours_ang": [2.41, 2.47, 2.53], "each_atom's_nearest_in_the_slab_ang": ["As 2.32, As 2.38, Ga 2.52", "Ga 2.42, As 2.64, As 2.67, As 2.68", "As 2.35, As 2.37, Ga 2.49", "Ga 2.37, As 2.40, Ga 2.41"], "heights_over_the_clean_slab's_highest_atom_but_H_ang": [-0.27, 0.24, -0.52, 0.73], "slab_bonds_parted": {"As–Ga": 2}, "largest_move_of_a_slab_atom_but_H_ang": 1.95, "bader_charge_e": 0.47, "atoms'_Hirshfeld_moments_muB": [0.0, 0.0, 0.0, 0.0], "moment_of_the_cell_muB": 0.0, "highest_filled_and_lowest_empty_level_on_the_mesh_from_the_vacuum_eV": [-4.94, -3.78], "distance_to_its_periodic_image_ang": 7.1, "atoms_from_its_middle_ang": ["Cu -0.36 2.57 -0.32", "Cu -0.33 -1.63 0.20", "Cu -1.45 0.43 -0.57", "Cu 2.14 -1.37 0.69"], "nearest_slab_atoms_ang": ["As 1.92 2.62 0.12", "As -0.55 -0.84 -2.32", "Ga 0.69 0.51 0.70", "As -2.69 2.35 0.08", "As 1.52 -3.53 -0.15", "Ga 3.46 0.51 -0.07", "As -2.39 -3.33 -0.09", "Ga 1.50 3.37 -2.18", "As -0.53 4.79 -2.31", "Ga -2.58 3.39 -2.17", "Ga -4.54 0.98 -0.66", "Ga 1.50 -2.21 -2.33", "Ga -0.54 -4.69 -0.74", "As 3.43 -0.72 -2.27"]}}, "states_in_HSE06+D3(BJ)": {"flat": {"moment_of_the_cell_muB": 0.0, "highest_filled_and_lowest_empty_level_on_the_mesh_from_the_vacuum_eV": [-5.14, -3.56]}, "heaped": {"moment_of_the_cell_muB": 0.0, "highest_filled_and_lowest_empty_level_on_the_mesh_from_the_vacuum_eV": [-5.09, -3.6]}, "clean slab": {"band_edges_from_the_vacuum_on_a_2x2_mesh_through_Gamma_eV": [-5.33, -4.0]}, "D3's_part_of_heaped_less_flat_which_can_jump_with_coordination_eV": -0.08}, "lone_adatom": {"binding_against_the_free_atom_eV": {"r²SCAN+rVV10": 2.47, "rev-vdW-DF2": 2.09, "HSE06+D3(BJ)": 2.12}, "in_r²SCAN+rVV10": {"each_atom's_nearest_in_the_slab_ang": ["As 2.37, Ga 2.39, As 2.56, Ga 2.67"], "heights_over_the_clean_slab's_highest_atom_but_H_ang": [0.04], "largest_move_of_a_slab_atom_but_H_ang": 0.44, "bader_charge_e": 0.14, "atoms'_Hirshfeld_moments_muB": [0.2], "moment_of_the_cell_muB": 1.0, "highest_filled_and_lowest_empty_level_on_the_mesh_from_the_vacuum_eV": [-4.8, -4.18]}}, "free_atom's_unpaired_electrons": {"r²SCAN+rVV10": 1.0, "PBEsol": 1.0, "rev-vdW-DF2": 1.0, "HSE06+D3(BJ)": 1.0}, "bulk_metal_cohesive_energy_eV": {"r²SCAN+rVV10": 4.14, "PBEsol": 4.08, "rev-vdW-DF2": 3.6}, "clean_slab_in_r²SCAN+rVV10": {"band_edges_from_the_vacuum_on_a_2x2_mesh_through_Gamma_eV": [-5.17, -4.16]}, "other_runs": "Those of the lone adatom, the clean slab and the other references are in this pair's record of two atoms, and each smaller cluster's in its own.", "notes_on_the_results": {"doubts": ["An atom of the heaped cluster of 3 lies 1.9 Å below the slab's highest atom but H, and so in the surface or a hollow of it.", "An atom of the flat cluster lies 0.9 Å below the slab's highest atom but H, and so in the surface or a hollow of it.", "An atom of the heaped cluster lies 1.8 Å below the slab's highest atom but H, and so in the surface or a hollow of it.", "The lowest clusters of 2 and 3 lie at another depth than this size's, by over 1.5 Å. So a binding that counts from such a one includes a change of place, and can be large and of either sign.", "The lone adatom is only metastable. A separate search found one that stretches or opens a bond of the surface, and is more strongly bound by 0.10 eV in rev-vdW-DF2 (5% of its binding).", "With 4 Cu a reacted structure lies lower in r²SCAN+rVV10, so the intact ones that the energies use are only metastable."]}, "run_times": ["relaxations with a learned potential, and not DFT, 5 runs (64 atoms): 1 to 27 s each on one shared H100.", "search for a cluster's structures on the learned potential PET-MAD-S v1.6.0 (64 atoms): 919 s on 8 vCPUs (AMD EPYC).", "search for a cluster's structures on the learned potential PET-OMat-S v1.0.0 (64 atoms): 228 s on 8 vCPUs (Intel Xeon).", "r²SCAN+rVV10 points of a first look at a cluster, in the DFT code, 6 runs (64 atoms): 124 to 260 s each on 8 vCPUs (AMD EPYC, Intel Xeon).", "r²SCAN+rVV10 points of a first look at a cluster (first steps chosen on PET-MAD-S v1.6.0, corrected to them), in the DFT code, 9 runs (64 atoms): 105 to 240 s each on 8 vCPUs (AMD EPYC).", "r²SCAN+rVV10 points of a first look at a cluster (first steps chosen on PET-OMat-S v1.0.0, corrected to them), in the DFT code, 7 runs (64 atoms): 110 to 167 s each on 8 vCPUs (AMD EPYC).", "r²SCAN+rVV10 points that relax a cluster (first steps chosen on PET-MAD-S v1.6.0, corrected to them), in the DFT code, 4 runs (64 atoms): 29 to 62 s each on 8 vCPUs (AMD EPYC, Intel Xeon).", "r²SCAN+rVV10 points that relax a cluster, in the DFT code (64 atoms): 53 s on 8 vCPUs (AMD EPYC).", "r²SCAN+rVV10 points that relax a cluster (first steps chosen on PET-OMat-S v1.0.0, corrected to them), in the DFT code (64 atoms): 35 s on 8 vCPUs (AMD EPYC).", "r²SCAN+rVV10 points that relax a cluster, with the search for lower states (first steps chosen on PET-MAD-S v1.6.0, corrected to them), in the DFT code, 2 runs (64 atoms): 212 to 486 s each on 16 vCPUs (AMD EPYC).", "r²SCAN+rVV10 points that relax a cluster, with the search for lower states (first steps chosen on PET-OMat-S v1.0.0, corrected to them), in the DFT code (64 atoms): 229 s on 16 vCPUs (AMD EPYC).", "PBEsol points that relax a cluster, with the search for lower states (first steps chosen on PET-MAD-S v1.6.0, corrected to them), in the DFT code, 2 runs (64 atoms): 141 to 203 s each on 16 vCPUs (AMD EPYC, Intel Xeon).", "rev-vdW-DF2 points that relax a cluster, with the search for lower states (first steps chosen on PET-MAD-S v1.6.0, corrected to them), in the DFT code, 2 runs (64 atoms): 231 to 248 s each on 16 vCPUs (AMD EPYC).", "HSE06+D3(BJ) single point of a cluster on its slab, with the search for lower states, in the DFT code, 2 runs (64 atoms): 46 to 49 s each on one H200.", "r²SCAN+rVV10 single points of a cluster lifted off its slab, with the search for lower states, in the DFT code, 2 runs (4 atoms): 70 to 136 s each on 8 vCPUs (AMD EPYC, Intel Xeon)."]}